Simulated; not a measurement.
{"capacitor": "A film of polar (Pca2₁) Hf₀.₅Zr₀.₅O₂ (001), 8 cation planes thick, at the polar bulk's lattice, between RuAl(110) electrodes, polarised upwards, with one O moved from the film's outermost layer into the electrode at the top face", "model": "It's a periodic stack at 0 K, which starts as one domain with abrupt, coherent interfaces, though the search may move their outermost anions. One slab of the electrode joins the film's top to the next image's bottom, which shorts the capacitor. The cell's area is 79.2 Å², each plane has 6 of the film's cations, and the electrodes are strained onto it. The alloy is one ordered arrangement, with the same composition in every layer, so its gap can differ from a random alloy's. Unless a change is named, the film starts stoichiometric, with each face ending in half of a plane of O, one for each outermost cation. Polarisation is counted from the cubic fluorite's, with every O kept between its two planes of cations.", "method": "Plane-wave PAW DFT in VASP 6.6.1 at 520 eV, with 2 irreducible k-points, Gaussian smearing of 0.15 eV and no spin. For each face the learned potential PET-MAD proposed structures, from a basin-hopping search of the registry and the outermost atoms' places, at one orientation of the electrode. Where it found several low ones, they were ranked by three DFT steps each, in a film of 6 cation planes whose middle was held as in the bulk. The whole stack's atoms and its third cell vector were then relaxed in r²SCAN+rVV10, with PET-MAD proposing the steps. Every other method is a single point on that structure. In that relaxed stack PET-MAD tried 18 anions to take and 24 places for the atom. After three DFT steps its best starts had 0.00 eV, 0.33 eV, 0.04 eV, 0.00 eV and 0.04 eV over the one that was relaxed in r²SCAN+rVV10, as a neutral cell. The defect repeats every 79 Å² (1.3×10¹⁴ cm⁻²), with its nearest image 5.2 Å away. A defect can trade electrons with the electrodes, and a charged one is then a sheet of charge, which can cost more than a dilute one would. No atom enters or leaves the cell. Where atoms took each other's sites, the defect is given where it ended. The emptied site is carried with the cation planes beside it. The bands' shifts are those of the electrostatic potential at the cations. A barrier is the distance from the Fermi level to the film's band edge, extrapolated to its outermost cations along the straight line of the electrostatic potential at its middle's atoms, whose slope is the field. In a polar (001) fluorite that line is fitted with a tail from each face, which falls to 31% a plane, so its field is the one that the middle would have without the faces' distortions. r²SCAN+rVV10's edges are those of a crystal that repeats the film's middle, on a Γ-centred mesh and without spin–orbit coupling. A layer's offset is null where it lacks a fifth or more of the bulk's anions. The outermost layer has the O on both sides of the outermost cations.", "known_errors": "Against measurements of which electrode takes more oxygen from Hf₀.₅Zr₀.₅O₂, three of four pairs are in the right order, which just misses our mark. TiN rightly comes before RuO₂, Mo and Pt, but W wrongly comes after Pt, by 0.3 eV (9%). Faces of nearly the same energy can have very different barriers, and the search can miss a lower one. Between HfO₂, Hf₀.₅Zr₀.₅O₂ and ZrO₂ on one electrode, beyond the usual shift between those films, 30% of the barriers differed by over 0.25 eV (14% of their mean), and the worst by 2.5 eV, which can reverse the change on switching. So such a difference may come from the face that was found, and not from the film or electrode.", "numerical_checks": "The relaxation took 4 DFT points, and left a largest force of 0.025 eV/Å. A single point with spin, repeated with a tighter tolerance as it hadn't settled, ended with moments of up to 0.40 µB, on Ru, and an energy 0.021 eV a cell lower.", "the_film's_bulk": {"lattice": "stress-free", "atoms_in_its_cell": 12, "that_cell's_r²SCAN+rVV10_edges_A": [5.245, 5.035, 5.057], "angles_deg": [90.0, 90.0, 90.0], "gaps_eV": {"r²SCAN+rVV10": 4.59, "PBEsol": 4.03, "LDA": 3.97, "RPBE": 4.14, "TASK": 5.33, "HSE06": 5.75}, "the_polar_phase's_r²SCAN+rVV10_polarisation_across_the_film_uC_per_cm2": 54.7, "its_PBEsol_optical_permittivity": 5.22}, "the_electrodes": {"crystal": "CsCl-type RuAl", "face": "RuAl(110)", "r²SCAN+rVV10_bulk_a_b_c_A": [2.981, 2.981, 2.981], "principal_strains_to_fit_the_film_percent": [3.4, 1.6], "atomic_planes": 5, "atoms_in_its_first_plane": {"Al": 6, "Ru": 6}}, "energy_to_make_it_eV": {"r²SCAN+rVV10": 2.33, "PBEsol": 2.31, "LDA": 2.21, "RPBE": 2.54, "the_methods_agree_in_sign": "yes", "PBEsol_on_a_finer_k-mesh": 2.27, "r²SCAN+rVV10_with_spin": 2.33}, "without_the_defect": {"outcome": "It stays polar, with 100% of the bulk's polarisation across its middle.", "r²SCAN+rVV10_barriers_at_the_bottom_and_top_eV": {"for_electrons": [1.64, 1.68], "for_holes": [2.98, 2.94]}, "r²SCAN+rVV10_upward_field_MV_per_cm": 0.2}, "r²SCAN+rVV10_surroundings": {"the_emptied_site": {"height_above_the_bottom_cation_plane_A": 18.44, "its_nearest_atoms_before_A": "Al 1.83; Hf 2.14; Zr 2.22; Ru 2.31; O 2.43; O 2.70; O 2.95; O 2.96", "and_after_A": "Al 1.75; O 2.09; Hf 2.17; Zr 2.40; Ru 2.40; O 2.70; O 2.94; Ru 2.98"}, "the_moved_or_added_atom": {"height_above_the_bottom_cation_plane_A": 20.88, "its_nearest_atoms_A": "Al 1.81; Al 1.85; Ru 2.15; Ru 2.16; Ru 2.20; Ru 2.22; O 2.76", "Bader_charge_e": -1.42, "depth_past_the_electrode's_first_plane_of_metal_A": 0.95}, "electrons_that_the_electrode's_own_atoms_gain_at_the_bottom_and_top_by_Bader": [0.12, -0.49], "cation_planes_from_the_bottom": {"height_A": [0.0, 2.5, 5.04, 7.57, 10.09, 12.61, 15.13, 17.54], "cations'_offset_above_their_layer's_anions_A": [null, 0.28, 0.29, 0.29, 0.29, 0.3, 0.3, null], "that_offset_in_the_bulk_A": [0.29, 0.29, 0.29, 0.29, 0.29, 0.29, 0.29, 0.29], "states_at_the_Fermi_level_per_eV_and_cation": [0.072, 0.0035, 0.00028, 2.2e-05, 3.3e-05, 0.00046, 0.0047, 0.095], "cations'_mean_Bader_charge_e": [2.49, 2.67, 2.67, 2.67, 2.67, 2.67, 2.66, 2.28], "that_offset_without_the_defect_A": [null, 0.28, 0.29, 0.29, 0.29, 0.29, 0.3, null], "the_defect's_shift_of_the_bands_against_the_Fermi_level_eV": [0.0, -0.01, -0.01, -0.02, -0.03, -0.05, -0.09, 0.01]}}, "r²SCAN+rVV10_structure": {"formula": "O96Hf24Zr24Al30Ru30", "cell_A": [[5.245, 0.0, 0.0], [0.005, 15.105, 0.0], [-2.241, 1.705, 30.942]], "only_these_atoms_are_printed": "those within 4.5 Å of the defect", "the_emptied_site_x_y_z_A": [0.57, 14.5, 18.44], "atoms_x_y_z_A": "Hf 5.09 14.92 15.09; Zr 2.40 12.63 15.11; O 0.50 11.88 15.42; O 1.05 1.42 15.73; O 3.84 1.16 16.26; O 3.90 13.64 16.37; O 1.22 14.06 16.49; Hf 0.06 2.38 17.30; Hf 0.12 12.57 17.54; O 4.73 10.65 17.55; Zr 2.75 14.97 17.56; O 2.08 11.96 17.61; Zr 2.59 5.16 17.73; O 1.91 1.73 18.25; Al 3.12 1.79 19.66; Ru 2.05 12.02 19.79; Ru 3.84 14.49 19.79; Ru 0.24 2.00 19.83; Al 4.80 4.63 19.84; Ru 2.18 4.57 20.06; Al 1.15 14.39 20.09; Al 4.65 12.08 20.24; O 2.03 2.58 20.88; Ru 3.85 3.28 21.93; Ru 0.30 5.85 21.95; Ru 2.04 0.68 21.98; Al 4.66 0.72 21.99; Al 2.93 13.32 22.00; Al 2.96 5.88 22.08; Ru 0.34 13.31 22.16; Al 1.04 3.41 22.21; Al 2.93 2.04 24.06; Ru 0.31 1.99 24.07; Ru 2.07 4.57 24.08"}, "run_times": ["r²SCAN+rVV10 relaxation of the film's bulk crystal in VASP (12 atoms): 974 s on 32 vCPUs (AMD EPYC).", "r²SCAN+rVV10, PBEsol, LDA, RPBE, TASK band edges of the film's bulk crystal in VASP (12 atoms): 110 s on 32 vCPUs (AMD EPYC).", "HSE06 band edges of the film's bulk crystal in VASP (12 atoms): 2,856 s on 32 vCPUs (AMD EPYC).", "r²SCAN+rVV10 Berry phases and PBEsol optical permittivity of the film's bulk crystal in VASP (12 atoms): 1,084 s on 32 vCPUs (AMD EPYC).", "r²SCAN+rVV10 relaxation of an electrode's bulk crystal in VASP (2 atoms): 301 s on 16 vCPUs (AMD EPYC).", "search for an interface's structure with the learned potential PET-MAD, 2 runs (132 atoms): 756 to 844 s each on 32 vCPUs (AMD EPYC).", "first relaxation of a capacitor with the learned potential PET-MAD, 8 runs (168 to 204 atoms): 17 to 46 s each on 8 vCPUs (AMD EPYC, Intel Xeon).", "r²SCAN+rVV10 relaxation of a capacitor in VASP, with steps from PET-MAD, 13 runs (168 to 204 atoms): 2,172 to 5,950 s each on 32 vCPUs (AMD EPYC).", "search for a defect's site with the learned potential PET-MAD, 3 runs (204 atoms): 374 to 402 s each on 32 vCPUs (AMD EPYC, Intel Xeon).", "r²SCAN+rVV10 single point of a capacitor in VASP, with Bader charges by critic2, 2 runs (204 atoms): 1,305 to 1,514 s each on 32 vCPUs (AMD EPYC, Intel Xeon).", "PBEsol, LDA, RPBE single points of a capacitor in VASP, 2 runs (204 atoms): 1,920 to 1,977 s each on 32 vCPUs (AMD EPYC).", "PBEsol single point of a capacitor in VASP, 2 runs (204 atoms): 1,155 s each on 32 vCPUs (Intel Xeon).", "r²SCAN+rVV10 single point of a capacitor with spin in VASP, 2 runs (204 atoms): 3,271 to 5,032 s each on 32 vCPUs (AMD EPYC, Intel Xeon).", "tighter r²SCAN+rVV10 single point of a capacitor with spin in VASP (204 atoms): 4,631 s on 32 vCPUs (AMD EPYC).", "TASK single point of a capacitor in VASP (204 atoms): 1,861 s on 32 vCPUs (AMD EPYC).", "r²SCAN+rVV10 band edges and Berry phase of a crystal that repeats the film's middle in VASP (12 atoms): 102 s on 32 vCPUs (AMD EPYC)."]}